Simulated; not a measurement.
{"film": "amorphous In–Ga oxide (In:Ga = 1:2)", "defect": "one H in an oxygen vacancy", "series": "Single H atoms in oxygen vacancies in amorphous In–Ga oxide (In:Ga = 1:2), from site to site", "method": "Plane-wave PAW DFT in our DFT code, at the one k-point (¼, ¼, ¼) and at the film's own fixed lattice. r²SCAN found the structures, with the middle of a smooth cutoff at 330 eV in the searches and then at 540 eV. HSE06, DD-PBE0 and HISS are single points at those structures, at 510 eV. DD-PBE0 has 1/ε∞ = 0.284 of exact exchange, by the film's calculated ε∞, and HISS is a double range-separated hybrid. An even number of electrons was relaxed without spin, and then tested for a lower magnetic state in r²SCAN, but in the hybrids only at saddles with a narrow gap. \"HSE06, relaxed\" is no single point, but has each structure converged again in HSE06. At each charge DFT relaxed starting structures about the site, and for a full shell that stayed there a learned potential proposed more. The lowest form at the site was taken, which needn't be the lowest in the cell. Where hops were searched, it then settled, step by step, into any lower minimum that it reaches with its electrons kept, either over less than 0.2 eV or, if that minimum is no hop away, by a way no higher than its lowest hop. Values are for the settled form unless they say otherwise. Only forms with the H on metal were searched, and a hydroxyl beside trapped electrons may lie lower. Further electrons count as the defect's if a metal within 4.2 Å of the H has a good share of them, so their trap may be a new bond beside it. Some starts at −1 moved metals or an O by 1 to 3 Å to make room for one, and how fast such a form arises is unknown. The learned potential followed up only the first round of those starts, and only where that gave a new or lower form. A hop moves an O or H by over 1.5 Å to another site, or changes what an H is bonded to. It keeps any trapped electrons at every minimum and saddle on its way, and in r²SCAN has a barrier back of at least 0.15 eV. Its barrier is r²SCAN's highest saddle over the start, with no zero-point energy or correction for images. Where it has several, those within 0.1 eV of that one were tested too, and some lower ones, as where its prefactor is large. Its rate adds the waiting time over any of them that lengthens the wait by a quarter or more in some method. An untested one may still be the slowest. A rate is along that one way, and counts no time in any minimum but the start. A hop's end may fall further. A single hop may be undone, so these aren't the activation energies of diffusion. Climbing-image nudged elastic bands (NEBs) ran towards the likeliest neighbouring minima. A saddle was sought at each hump, and any that converged was relaxed down both sides, until saddles, or NEBs with no hump, joined the two ends, or a few rounds had run. The lowest hops found are given, with each sort of end in turn. Rates are from harmonic transition-state theory with quantum modes and no thermal expansion, times Skodje and Truhlar's tunnelling factor for a parabolic barrier. A prefactor is one saddle's rate divided by exp(−barrier/kT), so it includes the zero-point energy, which the barrier leaves out. Every method's rate has r²SCAN's prefactor, in which any other mode within 15 cm⁻¹ of zero counts as 15. The modes are the whole cell's, at the lower cutoff. Structures and charges are r²SCAN's. In, Ga and Zn count as bonded to O within 2.65, 2.35 and 2.5 Å, and to H within 2.45, 2.2 and 2.25. A bond to O is broken or made if it passes that by 0.15 Å on both sides. Coordinates are in Å from the O, the vacant site, the H or the middle of two H.", "film's_making": "The film is modelled by 8 cubic, periodic and stoichiometric cells of 180 atoms, with no surface and no hydrogen of their own. A learned potential cooled each from a melt, at 10 K/ps from 1,900 to 700 K, at no pressure. r²SCAN relaxed the cells to zero pressure, though a cube keeps a shear stress of about 1 GPa, and aged them: it put a vacancy (neutral, and +2) or a proton at each O, or a hydride beside each metal atom, relaxed, undid that and relaxed again, and kept any form that was over 0.04 eV lower with no O–O or metal–metal bond. A wider search can still find lower ones. A sputtered or ALD film isn't made so, and its structure may differ.", "known_errors": "At 34 sites r²SCAN's search was repeated with twice the effort and another seed. Of their 50 lowest barriers, 37 stayed within 0.05 eV. The rest moved by a median of 24%, and three several-fold, mostly as the defect began in another form. At the full cutoff and with opposite finite differences, 12 hops' r²SCAN prefactors moved by 0.08 of a decade (root mean square; 20%), but the harmonic approximation itself wasn't tested. Converged again in cells eight times as large, in r²SCAN at the lower cutoff, 61 barriers moved by 0.10 eV (root mean square; 12% of their mean), and most where the defect rearranges the film widely. Nine more had saddles whose filled level lay over r²SCAN's conduction edge or within 0.3 eV of it, and at least four of those ionised. Even with their electrons kept at the defect, the nine fell by 25% on average (17% in HSE06 at those structures), and two by over 75%. At the same structures, 31 r²SCAN barriers differed in VASP by 0.05 eV (root mean square; 6%). Against the RPA at the same structures, 36 barriers of defects with H were on average 12% lower in r²SCAN, and 7 to 8% in HSE06 and DD-PBE0, while HISS's scattered by 12%. For 24 of bare vacancies, the root mean square difference was 5% in HSE06 and DD-PBE0, 10% in r²SCAN and 14% in HISS.", "lab_check": "We found no measured barrier or rate that is known to be this defect's, so these values are unchecked. Models of films' anneals and transistors' drift that were built on like calculations have missed their tests against measurements.", "cell": {"atoms": "In24 Ga48 O108", "side_Å": 12.97, "film's_density_g/cm³": 5.82}, "site": "cell 3, site 121 (InGa2), an O that was chosen at random, apart from its cell's others", "charges": [{"charge": "+1", "start": {"vacant_O_site_in_the_perfect_film": {"its_metals_(and_how_many_O_each_has)": "Ga at 1.82 Å (4 O), Ga at 1.87 Å (5 O), In at 2.08 Å (5 O)", "Bader_charge_e": -1.31, "electron's_potential_energy_over_the_mean_at_O_eV": 0.11}, "hydrogen_is": "H on metal", "hydrogen": [{"nearest_O_Å": 2.467, "its_metals": "Ga at 1.60 Å (3 O), In at 2.05 Å (5 O), Ga at 2.12 Å (4 O)", "Bader_charge_e": -0.48}]}, "search": "36 relaxations at neighbouring places, 30 NEBs and 31 saddles", "ionising": "It can give electrons to the conduction band, as it becomes a hydroxyl. In r²SCAN the lowest such way found has its top 2.25 eV over the start. That is only an upper bound, and has no rate, since the band lies well over its true edge at this k-point.", "hops": [{"hop": "from H on metal to a hydroxyl", "saddles_on_the_way": 1, "H_moves_Å": [2.46], "film's_change": {"furthest_move": "In by 0.45 Å"}, "saddle": {"its_unstable_mode_moves_most": "H", "hydrogen": [{"nearest_O_Å": 1.305, "next_O_Å": 2.42, "between_those_O_Å": 3.02, "nearest_O's_metals": "Ga at 1.91 Å (5 O), In at 2.14 Å (5 O), In at 2.24 Å (5 O)", "its_metals": "Ga at 1.75 Å (3 O), In at 2.12 Å (5 O)", "Bader_charge_e": 0.05}], "atoms_within_3.5_Å_of_the_moving_H_xyz": "H 0.00 0.00 0.00; O 0.79 -1.04 -0.05; Ga -0.81 1.38 0.71; In 1.49 0.44 -1.44; O 0.09 0.69 2.31; Ga -0.29 -2.45 -0.76; O -1.87 -0.19 -2.09; O -1.96 -2.03 0.06; O -2.59 0.67 1.01; O 2.22 2.10 -0.42; In 2.63 -1.05 1.21; Ga -1.62 1.60 -2.18; Ga -3.15 -0.60 -0.53; O -0.22 3.14 0.94; O 0.16 1.67 -2.99", "imaginary_wavenumber_cm⁻¹": 1281}, "end": {"hydrogen_is": "a hydroxyl", "hydrogen": [{"nearest_O_Å": 0.979, "next_O_Å": 1.86, "between_those_O_Å": 2.76, "nearest_O's_metals": "Ga at 1.99 Å (5 O), In at 2.25 Å (5 O), In at 2.29 Å (5 O)", "Bader_charge_e": 0.6}], "trapped_electrons": {"of_the_highest_filled_level": "Ga with 4 O has 20% (and gains 0.61 e), In with 5 O has 18% (and gains 0.53 e)", "closest_of_those_metals": "Ga–In at 2.75 Å, against 3.38 in the perfect film"}}, "end_over_the_start_eV": {"r²SCAN": 0.09, "HSE06": 0.02, "DD-PBE0": 0.05, "HISS": 0.18, "HSE06, relaxed": 0.02}, "barrier_eV": {"r²SCAN": 1.22, "HSE06": 1.28, "DD-PBE0": 1.34, "HISS": 1.54, "HSE06, relaxed": 1.28}, "barrier's_range_across_methods": {"eV": 0.33, "percent_of_their_mean": 24}, "repeats": [{"method": "Exact exchange with RPA correlation in our DFT code, on r²SCAN's orbitals, with a screening cutoff of 200 eV and at the same k-point and structures. The program warns of so coarse a mesh, but in one InGaZnO₄ cell a 2×2×2 one moved a level and two barriers by under 0.01 eV (about 1% of a barrier).", "barrier_eV": 1.46}], "zero-point_change_eV": -0.1, "rates": {"100 °C": {"prefactor_THz": 1300.0, "log10_of_the_rate_per_second": {"r²SCAN": -1.3, "HSE06": -2.2, "DD-PBE0": -2.9, "HISS": -5.7, "HSE06, relaxed": -2.2}, "range_in_decades": 4.4, "H's_rate_over_D's": 4.5}, "250 °C": {"prefactor_THz": 340.0, "log10_of_the_rate_per_second": {"r²SCAN": 2.8, "HSE06": 2.2, "DD-PBE0": 1.7, "HISS": -0.3, "HSE06, relaxed": 2.2}, "range_in_decades": 3.1, "H's_rate_over_D's": 2.4}, "400 °C": {"prefactor_THz": 210.0, "log10_of_the_rate_per_second": {"r²SCAN": 5.2, "HSE06": 4.7, "DD-PBE0": 4.3, "HISS": 2.8, "HSE06, relaxed": 4.7}, "range_in_decades": 2.4, "H's_rate_over_D's": 1.9}}}, {"hop": "from H on metal to a hydroxyl", "saddles_on_the_way": 2, "H_moves_Å": [2.15], "film's_change": {"furthest_move": "Ga by 1.16 Å", "move_over_0.5_Å": "1 Ga and 1 O", "bonds_broken": "2 Ga–O", "bonds_made": "1 In–O and 1 Ga–O"}, "saddle": {"its_unstable_mode_moves_most": "H", "hydrogen": [{"nearest_O_Å": 1.473, "its_metals": "Ga at 1.74 Å (4 O)", "Bader_charge_e": -0.08}], "atoms_within_3.5_Å_of_the_moving_H_xyz": "H 0.00 0.00 0.00; O 0.23 1.27 0.71; Ga -0.45 -1.58 0.59; O -1.98 0.94 -0.81; Ga -1.26 -0.22 -2.08; O 2.59 0.26 -0.50; O 0.42 -1.38 2.26; In 1.85 -1.40 -1.46; O -2.33 -1.21 0.99; Ga -1.18 2.35 1.26; In 1.93 2.21 -0.15; O 1.17 -2.79 -0.06; O 0.50 -0.20 -3.00; Ga 1.75 -0.10 2.57; O -1.57 -2.01 -2.09", "imaginary_wavenumber_cm⁻¹": 1197}, "end": {"hydrogen_is": "a hydroxyl", "hydrogen": [{"nearest_O_Å": 1.001, "next_O_Å": 1.54, "between_those_O_Å": 2.51, "nearest_O's_metals": "Ga at 1.87 Å (4 O), In at 2.21 Å (6 O)", "Bader_charge_e": 0.63}], "trapped_electrons": {"of_the_highest_filled_level": "Ga with 4 O has 22% (and gains 0.70 e), In with 5 O has 14% (and gains 0.40 e)", "closest_of_those_metals": "Ga–In at 2.70 Å, against 3.38 in the perfect film"}}, "end_over_the_start_eV": {"r²SCAN": 0.09, "HSE06": -0.06, "DD-PBE0": -0.05, "HISS": 0.0, "HSE06, relaxed": -0.06}, "barrier_eV": {"r²SCAN": 1.3, "HSE06": 1.33, "DD-PBE0": 1.39, "HISS": 1.58, "HSE06, relaxed": 1.33}, "barrier's_range_across_methods": {"eV": 0.29, "percent_of_their_mean": 21}, "zero-point_change_eV": -0.1, "rates": {"100 °C": {"prefactor_THz": 170.0, "log10_of_the_rate_per_second": {"r²SCAN": -3.3, "HSE06": -3.8, "DD-PBE0": -4.5, "HISS": -7.2, "HSE06, relaxed": -3.7}, "range_in_decades": 3.9, "H's_rate_over_D's": 4.0}, "250 °C": {"prefactor_THz": 51.0, "log10_of_the_rate_per_second": {"r²SCAN": 1.2, "HSE06": 0.9, "DD-PBE0": 0.4, "HISS": -1.6, "HSE06, relaxed": 0.9}, "range_in_decades": 2.8, "H's_rate_over_D's": 2.3}, "400 °C": {"prefactor_THz": 32.0, "log10_of_the_rate_per_second": {"r²SCAN": 3.8, "HSE06": 3.5, "DD-PBE0": 3.1, "HISS": 1.6, "HSE06, relaxed": 3.6}, "range_in_decades": 2.2, "H's_rate_over_D's": 1.9}}}, {"hop": "H moves among the metals", "saddles_on_the_way": 1, "H_moves_Å": [3.48], "film's_change": {"furthest_move": "Ga by 0.90 Å", "move_over_0.5_Å": "1 Ga and 2 O", "bonds_broken": "1 Ga–O", "bonds_made": "3 Ga–O"}, "saddle": {"its_unstable_mode_moves_most": "H", "hydrogen": [{"nearest_O_Å": 2.309, "its_metals": "In at 1.72 Å (4 O), Ga at 1.86 Å (4 O)", "Bader_charge_e": -0.4}], "atoms_within_3.5_Å_of_the_moving_H_xyz": "H 0.00 0.00 0.00; In 0.20 -1.64 0.47; Ga -0.22 1.11 -1.47; O -1.62 -0.12 -1.64; O 0.58 2.23 -0.22; O 0.83 0.02 2.21; In 0.26 2.03 1.85; O 0.26 -2.46 -1.44; O 1.11 0.54 -2.59; Ga 2.58 -0.23 1.64; Ga -3.10 -0.30 -0.46; Ga -0.90 -1.62 -2.60; O 2.16 -2.02 1.34; O -1.57 1.21 2.74; O -0.60 -2.89 1.86", "imaginary_wavenumber_cm⁻¹": 206}, "end": {"hydrogen_is": "H on metal", "hydrogen": [{"nearest_O_Å": 2.433, "its_metals": "In at 1.85 Å (5 O), Ga at 1.88 Å (4 O)", "Bader_charge_e": -0.48}]}, "end_over_the_start_eV": {"r²SCAN": 0.97, "HSE06": 1.0, "DD-PBE0": 1.02, "HISS": 1.18, "HSE06, relaxed": 0.99}, "barrier_eV": {"r²SCAN": 1.31, "HSE06": 1.37, "DD-PBE0": 1.42, "HISS": 1.62, "HSE06, relaxed": 1.36}, "barrier's_range_across_methods": {"eV": 0.3, "percent_of_their_mean": 21}, "zero-point_change_eV": -0.07, "rates": {"100 °C": {"prefactor_THz": 170.0, "log10_of_the_rate_per_second": {"r²SCAN": -3.5, "HSE06": -4.3, "DD-PBE0": -4.9, "HISS": -7.6, "HSE06, relaxed": -4.2}, "range_in_decades": 4.1, "H's_rate_over_D's": 1.4}, "250 °C": {"prefactor_THz": 130.0, "log10_of_the_rate_per_second": {"r²SCAN": 1.5, "HSE06": 0.9, "DD-PBE0": 0.5, "HISS": -1.5, "HSE06, relaxed": 1.0}, "range_in_decades": 2.9, "H's_rate_over_D's": 1.3}, "400 °C": {"prefactor_THz": 120.0, "log10_of_the_rate_per_second": {"r²SCAN": 4.2, "HSE06": 3.8, "DD-PBE0": 3.5, "HISS": 2.0, "HSE06, relaxed": 3.9}, "range_in_decades": 2.3, "H's_rate_over_D's": 1.3}}}]}], "note_on_the_runs": "A run of rough relaxations has up to four, with the time of all and the steps of the longest.", "run_times": ["rough r²SCAN relaxations of a search, in our DFT code, 9 runs (180 atoms): 279 to 618 s each on 8 vCPUs (AMD EPYC).", "rough r²SCAN bands, with their saddles and descents, in our DFT code, 30 runs (180 atoms): 98 to 1,893 s each on 8 vCPUs (AMD EPYC, Intel Xeon).", "r²SCAN saddle search and single point, in our DFT code, 4 runs (180 atoms): 208 to 1,141 s each on 8 vCPUs (AMD EPYC, Intel Xeon).", "single points in HSE06, DD-PBE0, HISS, with the search for lower states, in our DFT code, 6 runs (180 atoms): 703 to 2,184 s each on 16 vCPUs (AMD EPYC, Intel Xeon).", "HSE06 saddle search and single point, in our DFT code, 3 runs (180 atoms): 890 to 1,646 s each on 16 vCPUs (AMD EPYC, Intel Xeon).", "r²SCAN relaxation and single point, in our DFT code, 3 runs (180 atoms): 220 to 645 s each on 8 vCPUs (AMD EPYC, Intel Xeon).", "HSE06 relaxation and single point, in our DFT code, 3 runs (180 atoms): 502 to 928 s each on 16 vCPUs (AMD EPYC, Intel Xeon).", "the whole cell's rough r²SCAN force constants, by finite differences, in our DFT code, 4 runs (180 atoms): 13,358 to 46,415 s each on 4 vCPUs (AMD EPYC, Intel Xeon).", "single point with r²SCAN, then the RPA, in our DFT code, 2 runs (180 atoms): 96 to 101 s each on one H100."]}